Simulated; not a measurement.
{"formula": "Y3NiPt2", "space_group": "P2_1/m", "property": "plasma frequency and Fermi velocity", "method": {"name": "r²SCAN", "program": "The DFT code and BoltzTraP2 26.3.1", "known_error": "In our tests on 28 metals, its plasma frequencies missed the measured ones by 13% in the median and were mostly too high, most of all in the magnets Fe and FeSn, at 1.7 and 2.6 times the measured."}, "notes": ["BoltzTraP2 interpolated the bands from 1680 irreducible k-points. The sums over the Fermi surface are at 300 K, without spin–orbit coupling. The plasma frequency is Drude's, unscreened. All electrons are taken to have one mean free path λ, which isn't calculated. Correlations that make electrons heavier are left out."], "structure": {"cell": {"a": 5.533, "b": 4.368, "c": 10.766, "beta": 97.45}, "sites": [["Y", "2e", 0.0893, 0.25, 0.2848], ["Y", "2e", 0.2395, 0.25, 0.9545], ["Y", "2e", 0.389, 0.25, 0.6223], ["Ni", "2e", 0.717, 0.25, 0.8605], ["Pt", "2e", 0.5643, 0.25, 0.1885], ["Pt", "2e", 0.8534, 0.25, 0.5325]], "relaxed_in": "r²SCAN", "starting_structure": "a guess, made by putting other elements into another crystal's structure, and relaxing or resizing it with learned potentials"}, "values": {"plasma_frequency_eV": 3.17, "rms_fermi_velocity_1e5_m_per_s": 3.55, "resistivity_times_mean_free_path_1e-16_ohm_m2": 18.6, "lowest_plasma_frequency_eV": 2.64, "highest_plasma_frequency_eV": 3.68, "resistivity_times_mean_free_path_along_best_axis_1e-16_ohm_m2": 14.5, "resistivity_times_mean_free_path_along_worst_axis_1e-16_ohm_m2": 26.2}, "ground_state": {"method": "r²SCAN", "program": "dft", "energy_above_hull_meV_per_atom": 0, "magnetic_order": "none"}, "notes_on_the_results": {"notes": ["The plasma frequency is 3.68 eV along b, 3.10 at 3° from c and 2.64 at 3° from the normal to the bc plane, with a root mean square of 3.17. On their own k-mesh, these sums have 0.65 states per eV and atom at the Fermi level.", "The resistivity times λ is 14.5 × 10⁻¹⁶ Ω m² along b, 18.6 at 2° from c and 26.2 at 2° from the normal to the bc plane, with a harmonic mean of 18.6."]}, "run_times": {"this_property": ["r²SCAN single point with band energies, 8 runs (12 atoms, 168 k-points): from 13 s (bands at 91 k-points) to 37 s (bands at 840 k-points) on 16 vCPUs, summing to 3.5 min.", "BoltzTraP2, band interpolation and Boltzmann transport, 4 runs (12 atoms, 6 bands): from 3 s (91 irreducible k-points) to 15 s (1,680 irreducible k-points) on 4 vCPUs (AMD EPYC), summing to 26 s.", "Together these used 59 vCPU-minutes."]}}